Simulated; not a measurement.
{"formula": "YAs2O4Cl", "space_group": "P42_12", "property": "effective masses", "method": {"name": "r²SCAN without spin–orbit coupling or phonons, as the bare bands' conductivity masses, averaged over each edge's carriers at 300 K", "program": "The DFT code and BoltzTraP2 26.3.1", "known_error": "In our tests against HSE06 with spin–orbit coupling, r²SCAN's mean masses were 8% off for the electrons of 12 semiconductors and 13% off for the holes of nine, which were mostly too light."}, "notes": ["A carrier's mass is the harmonic mean over directions.", "The distance to the next band is the least at one k-point, among the states within 0.1 eV of the edge.", "Coordinates of k are in the reciprocal axes of the conventional cell.", "The remaining notes are on the crystal's structure and ground state.", "The gap in r²SCAN is typically 20 to 30% too narrow, by our tests."], "structure": {"cell": {"a": 7.68, "c": 8.17}, "sites": [["Y", "2a", 0, 0, 0], ["Y", "2c", 0, 0.5, 0.0581], ["As", "8g", 0.1703, 0.251, 0.7146], ["O", "8g", 0.0464, 0.739, 0.8328], ["O", "8g", 0.0945, 0.2389, 0.1455], ["Cl", "2b", 0, 0, 0.5], ["Cl", "2c", 0, 0.5, 0.4427]], "relaxed_in": "r²SCAN", "starting_structure": "a guess, made by putting other elements into another crystal's structure, and relaxing or resizing it with learned potentials"}, "values": {"electron_mass_mₑ": 1.6, "electron_masses_by_direction_mₑ": {"in the ab plane": 1.8, "along c": 1.3}, "electron_density_of_states_mass_mₑ": 2.1, "effective_density_of_conduction_states_at_300_K_per_cm3": 7.6e+19, "conduction_bottom_at": "Z", "distance_to_the_next_conduction_band_eV": 0.08, "hole_mass_mₑ": 2.7, "hole_masses_by_direction_mₑ": {"in the ab plane": 2.5, "along c": 3.4}, "hole_density_of_states_mass_mₑ": 3.3, "effective_density_of_valence_states_at_300_K_per_cm3": 1.5e+20, "valence_top_at": "near k = (0, 0, 0.22)", "distance_to_the_next_valence_band_eV": 0.0}, "ground_state": {"method": "r²SCAN", "program": "dft", "energy_above_hull_meV_per_atom": 0, "magnetic_order": "none"}, "run_times": {"this_property": ["r²SCAN single point with band energies, 6 runs (32 atoms, 3×3×3 k-mesh): from 22 s (bands at 20 k-points) to 5.9 min (bands at 320 k-points) on 16 vCPUs, summing to 13 min.", "r²SCAN single point with band energies (32 atoms, 3×3×3 k-mesh, bands at 1 k-point): 25 s on 4 vCPUs (Intel Xeon).", "BoltzTraP2, band interpolation and Boltzmann transport (32 atoms, 9 bands, 404 irreducible k-points): 6 s on 4 vCPUs (Intel Xeon).", "Together these used 3.6 vCPU-hours."]}}